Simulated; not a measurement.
{"series": "Local modes of v_O–H_i in hafnon, HfSiO₄, by charge", "what_changes": "the charge", "about": "These values are gathered from the members' own records, and the series may have further members that aren't given here. A pair of members is compared in the methods that have both. The methods disagree on it if two put it in opposite orders, each by more than any stated margin, and it's otherwise too close to tell if one is within that margin. Signs are counted likewise. A percentage is null where the mean size is within the margin. Agreement between methods doesn't show that they're right.", "quantities": [{"quantity": "the harmonic wavenumber of the highest local vibrational mode of the defect's light atoms and their neighbours, in cm⁻¹", "methods_and_checks": ["Plane-wave PAW DFT in VASP, by finite displacements, in cells of 64 to 224 sites. Each method relaxes the defect itself, on one fixed lattice. A mode counts as local only outside the host's phonon bands, so a defect with none may still vibrate faster than one whose mode lies in a gap between them. Another method's value is for the mode that is highest in r²SCAN, though it may not be that method's own highest. It's r²SCAN's value times their ratio, which may be from a smaller cell or fewer k-points. A small v is a vacancy. For modes of H, r²SCAN passed a check against 43 measured lines, mostly stretches, in Si, Ge, III–V and II–VI compounds and oxides. Taking the anharmonic fundamental where one is given, it was 3.3% off on average and 12% at worst, and its changes between defects in one host were 15% off, with the right sign in all 61 that were over 3%. Ten of those stretches have only a harmonic value, which was 5% too high on average. With the same anharmonic shifts, HSE06 was about 4% off (mostly too high), PBEsol 6% (mostly too low) and RPBE 3%."], "members": [{"member": "-3", "note": "In r²SCAN it lies 52% above the host's phonon bands. The light atom with the largest share is H (99%), which is nearest to Si at 1.74 Å and Hf at 1.86 Å.", "r²SCAN": 1700.0, "HSE06": 1709.0, "PBEsol": 1626.0, "RPBE": 1644.0}, {"member": "-2", "note": "In r²SCAN it lies 54% above the host's phonon bands. The light atom with the largest share is H (99%), which is nearest to Hf at 1.86 Å and Si at 1.99 Å.", "r²SCAN": 1723.0, "HSE06": 1754.0, "PBEsol": 1649.0, "RPBE": 1668.0}, {"member": "-1", "note": "In r²SCAN it lies 37% above the host's phonon bands. The light atom with the largest share is H (98%), which is nearest to Hf at 1.92 Å and Hf at 2.02 Å.", "r²SCAN": 1529.0, "HSE06": 1560.0, "PBEsol": 1442.0, "RPBE": 1502.0}, {"member": "+1", "note": "In r²SCAN it lies 83% above the host's phonon bands. The light atom with the largest share is H (98%), which is nearest to Si at 1.52 Å and Hf at 2.30 Å. The H is substitutional.", "r²SCAN": 2044.0, "HSE06": 2050.0, "PBEsol": 1972.0, "RPBE": 2053.0}], "agreement": {"margin": 10.0, "all methods": {"on_each_member's_sign": {"agree": 4, "disagree": 0}, "on_each_pair's_order": {"agree": 6, "disagree": 0}}, "HSE06 against r²SCAN": {"on_each_member's_sign": {"agree": 4, "disagree": 0}, "on_each_pair's_order": {"agree": 6, "disagree": 0}, "mean_difference": 19.2, "mean_absolute_difference_as_percent_of_the_mean_size": 1.1, "mean_absolute_difference_in_changes_between_members_as_percent_of_their_mean_size": 6.2}, "PBEsol against r²SCAN": {"on_each_member's_sign": {"agree": 4, "disagree": 0}, "on_each_pair's_order": {"agree": 6, "disagree": 0}, "mean_difference": -76.8, "mean_absolute_difference_as_percent_of_the_mean_size": 4.4, "mean_absolute_difference_in_changes_between_members_as_percent_of_their_mean_size": 2.9}, "RPBE against r²SCAN": {"on_each_member's_sign": {"agree": 4, "disagree": 0}, "on_each_pair's_order": {"agree": 6, "disagree": 0}, "mean_difference": -32.2, "mean_absolute_difference_as_percent_of_the_mean_size": 2.1, "mean_absolute_difference_in_changes_between_members_as_percent_of_their_mean_size": 14.2}}}]}